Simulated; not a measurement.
{"formula": "SrLa2IrO6", "space_group": "P2_1/c", "property": "a calculation that gave no result", "of": {"calculation": "the electrons' response", "settings": {"functional": "hse06"}}, "method": {"name": "the electrons' response in HSE06, for the crystal as relaxed in r²SCAN", "program": "dft"}, "notes": ["The remaining notes are on the crystal's structure and ground state.", "The ground state's band edges weren't searched for again with spin–orbit coupling, so its gap with that may be too wide. The ground state's two gaps alone don't show whether spin–orbit coupling has inverted the bands.", "With spin–orbit coupling a gap in r²SCAN is usually too narrow, unless the bands are inverted, so it needn't be nearer the real one than the gap without.", "The magnetic orders were compared without spin–orbit coupling, which is strong on Ir, and can change which is lowest.", "r²SCAN can choose the wrong magnetic order, or give one to a crystal that really has none."], "caution": "The crystal's structure or ground state is in some doubt; see the notes after the results.", "structure": {"cell": {"a": 5.729, "b": 6.089, "c": 10.167, "beta": 124.55}, "sites": [["La", "4e", 0.2287, 0.0588, 0.7445], ["Sr", "2a", 0, 0, 0], ["Ir", "2d", 0.5, 0, 0.5], ["O", "4e", 0.1578, 0.1685, 0.4494], ["O", "4e", 0.2657, 0.7223, 0.4259], ["O", "4e", 0.4007, 0.0655, 0.2737]], "relaxed_in": "r²SCAN", "starting_structure": "a guess, made by putting other elements into a known structure and scaling its cell"}, "ground_state": {"method": "r²SCAN", "program": "dft", "energy_above_hull_meV_per_atom": 75, "magnetic_order": "antiferromagnetic"}, "notes_on_the_results": {"notes": ["It was stopped before it finished.", "The remaining notes are on the crystal's structure and ground state.", "Without a U, the gap in r²SCAN of a compound with moments on an open d shell can be several times too narrow.", "Spin–orbit coupling takes the ground state's largest spin moment from 0.49 to 0.26 μB."]}, "run_times": {"this_calculation": ["HSE06 single point (40 atoms, 18 k-points, spin-polarised): 34 min on 16 vCPUs (AMD EPYC).", "HSE06 DFPT permittivity and Born charges with their ground state, unfinished (40 atoms, 18 k-points, spin-polarised): 16 h on 16 vCPUs (AMD EPYC).", "Together these used 265 vCPU-hours."]}}